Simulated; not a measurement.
{"material": "Pcca BiGaO₃(001) on Pnma Cs₂S(100)", "family": "junctions of semiconductors and insulators", "design": {"substrate": "Cs2S", "film": "BiGaO3", "fit": 1}, "method": "One abrupt interface between two stoichiometric slabs in vacuum, at 0 K, with the film strained to the substrate. Indices are on the axes of each space group's standard setting. Each crystal was relaxed beforehand in r²SCAN+rVV10 in VASP. The learned potential PET-MAD ranked its faces and endings, and with D3 chose the arrangement, and but for magnetic metals and some other magnets set the film's thinning and inner displacements and each slab's far face, which DFT holds as they are. r²SCAN+rVV10 in our DFT code (PAW, 480 eV, dipole correction) relaxed up to 6 Å on each side of the interface, and the same atoms of each slab alone, for up to three pairs of endings. The values are those of the pair with the highest work of separation less the cost of its two cuts, which is the potential's less what the bare slabs gain in DFT. Band edges are those of the unstrained bulk crystals in HSE06, plus any spin–orbit shift from r²SCAN in VASP, lined up by the atoms' potentials in each slab's middle, and followed to the interface along any field there.", "check_against_measurements": {"summary": "The valence offsets were compared with published measurements on 103 pairs, whatever face was measured, and the conduction offsets on 40, many of them derived from measured gaps. They were 0.91 and 0.93 eV off (root mean square). Half of the valence offsets were within 0.38 eV, but 19 missed by over 1 eV, and the worst by 3.9 eV. Sorted afterwards, those with a face that is said to be made neutral by a partly filled plane, or with a warning of a field, did no better than predicting no change, and those with a gap of over 6 eV were about 1.2 eV off. The work and the dipole are unchecked. About a fifth of the library was added after this comparison: most of its magnets, ordered alloys and semimetals, every crystal of over 24 atoms, and those with Pr, Nd or a noble gas.", "properties": {"valence offset": {"bar": "missed, with a mean error in a change of 0.92 eV, against a bar of 0.35 and 1.76 for predicting no change", "least_change_taken_as_resolved": "0.95 eV"}, "conduction offset": {"bar": "missed, with a mean error in a change of 0.70 eV, against a bar of 0.35 and 1.42 for predicting no change", "least_change_taken_as_resolved": "0.95 eV"}}}, "warnings": ["Nothing tests how far the two crystals would react in time, or whether this interface could be grown. Other faces, endings or oxygen contents can give very different values."], "caution": "Some of these results are doubtful; see the notes after them.", "substrate": {"formula": "Cs2S", "space_group": "Pnma", "lattice_lengths_A": [8.469, 5.354, 10.415], "face": "(100)", "cells_in_the_ending": 1, "outer_planes_before_relaxing": "Cs, Cs at 1.0 Å, S₂ at 1.9 Å, Cs at 2.8 Å", "on_the_relaxed_bare_face": "each element's outermost atom lies at a depth of 0.0 Å for Cs and 1.3 Å for S", "hse06_gap_eV": 3.22, "r2scan_rvv10_gap_without_spin_orbit_coupling_eV": 2.75, "spin_orbit_coupling_included": true, "bare_ionisation_energy_eV": 2.93, "bare_electron_affinity_eV": -0.29}, "film": {"formula": "BiGaO3", "space_group": "Pcca", "lattice_lengths_A": [5.413, 5.143, 9.878], "face": "(001)", "cells_in_the_ending": 1, "outer_planes_before_relaxing": "O, BiGa at 1.2 Å, O₂ at 2.0 Å, O₂ at 3.0 Å (the cut goes through a plane of O₂, and leaves it partly filled, with O)", "on_the_relaxed_bare_face": "each element's outermost atom lies at a depth of 0.0 Å for O, 1.0 Å for Bi and 1.3 Å for Ga", "note": "The lattice lengths are the unstrained crystal's, and the bare levels the strained film's.", "hse06_gap_eV": 2.94, "r2scan_rvv10_gap_without_spin_orbit_coupling_eV": 2.34, "spin_orbit_coupling_included": true, "bare_ionisation_energy_eV": 7.1, "bare_electron_affinity_eV": 4.15}, "fit": "2 cells of BiGaO₃(001) on 1 of Cs₂S(100), with [100] along [010], in 55.8 Å² and 110 atoms; the film is strained by +1.2% and −1.1% in the plane and −0.2% along its normal", "values": {"valence_offset_eV": -0.97, "conduction_offset_eV": -1.25, "work_of_separation_J_per_m2": 0.51, "shortest_distance_across_A": 2.66, "interface_dipole_eV": 3.2, "alignment": "staggered (type II), with the lower conduction edge in BiGaO₃ and the higher valence edge in Cs₂S"}, "standard_errors": {}, "definitions": {"valence_offset_eV": "The film's valence edge less the substrate's.", "conduction_offset_eV": "The film's conduction edge less the substrate's.", "work_of_separation_J_per_m2": "The energy to part the interface into two relaxed slabs, with the film still strained.", "shortest_distance_across_A": "The shortest distance between an atom of the substrate and one of the film.", "interface_dipole_eV": "How far joining raises the film's levels against the substrate's, from where a common vacuum level puts them."}, "search": ["the learned potential PET-MAD, with D3's dispersion, relaxed 32 placings of 2 pairs of endings, and has a work of separation of 0.49 J/m² for this one", "Cs₂S ends, before relaxing and in one cell of its face, in Cs, Cs at 1.0 Å, S₂ at 1.9 Å, Cs at 2.8 Å", "BiGaO₃ ends, before relaxing and in one cell of its face, in O, BiGa at 1.2 Å, O₂ at 2.0 Å, O₂ at 3.0 Å (the cut goes through a plane of O₂, and leaves it partly filled, with O)"], "other_endings": ["in the same DFT with Cs₂S ending in Cs, Cs at 1.5 Å, S₂ at 2.3 Å, which ranks 0.27 J/m² behind: valence offset −3.00 eV, conduction offset −3.27 eV, dipole +1.72 eV and work of separation 0.27 J/m², with a bare ionisation energy of 2.38 eV for Cs₂S and O–Cs nearest across (its joined cell's furthest atom, of Ga, moved 0.83 Å; less sure, for a field in a slab, charge in r²SCAN's own bands and states deep in a bare slab's gap)"], "bonding": "shortest distance across 2.66 Å (Bi–S, the film's atom first); contacts within 1.17 times their covalent radii and 0.7 Å of both atoms' shortest: Bi–S 1.8 per nm² at 2.66 Å, O–Cs 12.6 per nm² at 2.91–3.44 Å, Ga–Cs 3.6 per nm² at 3.23–3.50 Å, Bi–Cs 1.8 per nm² at 3.80 Å", "structure": {"cell_A": [[5.354, 0.0, 0.0], [0.0, 10.415, 0.0], [0.0, 0.0, 56.0]], "symbols": "Cs Cs S S Cs Cs Cs Cs S S Cs Cs Cs Cs S S Cs Cs Cs Cs S S Cs Cs Cs Cs S S Cs Cs O Ga Bi O O O O Bi Ga O O Ga Bi O O O O Bi Ga O O Ga Bi O O O O Bi Ga O O Ga Bi O O O O Bi Ga O O Ga Bi O O O O Bi Ga O O Ga Bi O O O O Bi Ga O O Ga Bi O O O O Bi Ga O O Ga Bi O O O O Bi Ga O", "substrate_atoms": 30, "positions_from_the_learned_potential_A": [[1.35, 7.26, 7.43], [1.33, 1.04, 7.76], [1.34, 4.09, 9.08], [4.01, 9.22, 8.83], [4.02, 5.87, 9.97], [4.02, 1.85, 10.78], [1.34, 8.66, 11.32], [1.34, 4.43, 12.5], [1.34, 1.16, 13.23], [4.02, 6.37, 13.36], [4.02, 9.66, 14.16], [4.02, 3.38, 15.19], [1.34, 7.03, 15.63], [1.34, 0.76, 16.67], [1.34, 4.05, 17.46], [4.02, 9.26, 17.6], [4.02, 5.97, 18.39], [4.02, 1.82, 19.43], [1.34, 8.59, 19.87], [1.34, 4.45, 20.9], [1.34, 1.16, 21.7], [4.02, 6.37, 21.83], [4.0, 9.65, 22.71], [4.03, 3.46, 23.78], [1.38, 7.07, 24.36], [1.19, 0.66, 25.29], [1.4, 4.04, 26.04], [3.83, 9.31, 26.06], [4.11, 6.24, 27.19], [3.88, 2.09, 27.56], [3.81, 7.94, 48.57], [2.84, 7.24, 47.22], [4.93, 4.21, 47.58], [2.97, 5.44, 46.92], [1.36, 8.19, 46.64], [4.05, 8.17, 45.95], [0.27, 5.4, 45.46], [2.16, 4.43, 45.15], [4.95, 6.99, 44.82], [3.47, 6.4, 43.8], [0.82, 7.86, 43.73], [2.17, 7.1, 42.68], [4.84, 4.5, 42.44], [1.35, 5.7, 41.81], [2.99, 8.51, 41.81], [0.31, 8.52, 40.8], [4.02, 5.7, 40.8], [2.17, 4.5, 40.17], [4.85, 7.11, 39.93], [3.51, 7.83, 38.84], [0.83, 6.38, 38.84], [2.17, 7.1, 37.75], [4.85, 4.5, 37.5], [2.99, 5.7, 36.88], [1.34, 8.5, 36.87], [4.02, 8.5, 35.87], [0.32, 5.7, 35.87], [2.17, 4.5, 35.25], [4.85, 7.1, 34.99], [3.51, 6.34, 33.9], [0.77, 7.81, 33.82], [2.27, 7.22, 32.86], [4.8, 4.55, 32.53], [1.35, 6.0, 31.75], [2.99, 8.76, 32.15], [0.33, 8.76, 30.78], [4.02, 5.98, 30.99], [2.18, 4.73, 30.11], [0.16, 6.97, 30.52], [1.11, 6.3, 29.13], [3.81, 2.74, 48.57], [2.84, 2.03, 47.22], [4.93, 9.42, 47.58], [2.97, 0.23, 46.92], [1.36, 2.98, 46.64], [4.05, 2.96, 45.95], [0.27, 0.2, 45.46], [2.16, 9.64, 45.15], [4.95, 1.78, 44.82], [3.47, 1.19, 43.8], [0.82, 2.65, 43.73], [2.17, 1.9, 42.68], [4.84, 9.71, 42.44], [1.35, 0.49, 41.81], [2.99, 3.3, 41.81], [0.31, 3.31, 40.8], [4.02, 0.49, 40.8], [2.17, 9.71, 40.17], [4.85, 1.9, 39.93], [3.51, 2.62, 38.84], [0.83, 1.17, 38.84], [2.17, 1.9, 37.75], [4.85, 9.71, 37.5], [2.99, 0.5, 36.88], [1.34, 3.29, 36.87], [4.02, 3.29, 35.87], [0.32, 0.5, 35.87], [2.17, 9.71, 35.25], [4.85, 1.9, 34.99], [3.51, 1.14, 33.91], [0.76, 2.59, 33.81], [2.26, 2.01, 32.87], [4.86, 9.77, 32.55], [1.42, 0.78, 31.73], [2.92, 3.56, 32.13], [0.29, 3.53, 30.71], [4.09, 0.77, 30.96], [2.32, 9.9, 30.1], [0.26, 1.7, 30.49], [1.24, 1.06, 29.09]], "relaxed_positions_A": [[1.35, 7.26, 7.43], [1.33, 1.04, 7.76], [1.34, 4.09, 9.08], [4.01, 9.22, 8.83], [4.02, 5.87, 9.97], [4.02, 1.85, 10.78], [1.34, 8.66, 11.32], [1.34, 4.43, 12.5], [1.34, 1.16, 13.23], [4.02, 6.37, 13.36], [4.02, 9.66, 14.16], [4.02, 3.38, 15.19], [1.34, 7.03, 15.63], [1.34, 0.76, 16.67], [1.34, 4.05, 17.46], [4.02, 9.26, 17.6], [4.02, 5.97, 18.39], [4.02, 1.82, 19.43], [1.34, 8.59, 19.87], [1.34, 4.45, 20.9], [1.34, 1.16, 21.7], [4.02, 6.37, 21.83], [4.01, 9.64, 22.44], [3.98, 3.44, 23.75], [1.32, 7.13, 24.41], [1.27, 0.69, 25.24], [1.37, 4.0, 26.62], [3.92, 9.31, 25.71], [4.01, 6.57, 27.4], [3.97, 1.74, 27.58], [3.87, 7.9, 48.42], [2.91, 7.19, 47.07], [4.99, 4.16, 47.42], [3.04, 5.39, 46.76], [1.42, 8.14, 46.48], [4.11, 8.12, 45.79], [0.33, 5.36, 45.3], [2.23, 4.38, 44.99], [5.02, 6.94, 44.66], [3.54, 6.35, 43.64], [0.88, 7.81, 43.57], [2.23, 7.06, 42.52], [4.91, 4.46, 42.28], [1.41, 5.65, 41.65], [3.06, 8.47, 41.65], [0.38, 8.47, 40.64], [4.09, 5.65, 40.64], [2.23, 4.45, 40.02], [4.91, 7.06, 39.77], [3.58, 7.78, 38.68], [0.89, 6.33, 38.68], [2.23, 7.06, 37.6], [4.91, 4.45, 37.34], [3.06, 5.66, 36.72], [1.41, 8.45, 36.71], [4.08, 8.45, 35.72], [0.38, 5.66, 35.71], [2.23, 4.45, 35.09], [4.91, 7.06, 34.84], [3.64, 6.31, 33.68], [0.93, 7.86, 33.86], [2.29, 7.18, 32.75], [4.62, 4.55, 32.08], [1.33, 6.04, 31.73], [3.0, 8.77, 32.06], [0.39, 8.74, 30.62], [4.09, 6.01, 30.65], [1.85, 4.4, 29.2], [0.33, 6.91, 30.45], [1.14, 6.34, 28.91], [3.87, 2.69, 48.42], [2.91, 1.99, 47.07], [4.99, 9.37, 47.42], [3.04, 0.19, 46.76], [1.42, 2.93, 46.48], [4.11, 2.91, 45.79], [0.33, 0.15, 45.3], [2.23, 9.59, 44.99], [5.02, 1.73, 44.66], [3.54, 1.15, 43.64], [0.88, 2.6, 43.57], [2.23, 1.85, 42.52], [4.91, 9.66, 42.28], [1.41, 0.44, 41.65], [3.06, 3.26, 41.65], [0.38, 3.26, 40.64], [4.09, 0.44, 40.64], [2.23, 9.66, 40.02], [4.91, 1.85, 39.77], [3.58, 2.57, 38.68], [0.89, 1.12, 38.68], [2.23, 1.85, 37.6], [4.91, 9.66, 37.34], [3.06, 0.45, 36.72], [1.41, 3.25, 36.71], [4.08, 3.25, 35.72], [0.38, 0.45, 35.71], [2.23, 9.66, 35.09], [4.91, 1.85, 34.84], [3.64, 1.12, 33.68], [0.94, 2.55, 33.81], [2.32, 2.0, 32.71], [4.88, 9.77, 32.42], [1.44, 0.75, 31.6], [2.84, 3.45, 31.76], [0.1, 3.43, 30.17], [4.14, 0.67, 30.81], [2.33, 9.76, 30.02], [0.31, 1.61, 30.32], [1.3, 0.94, 28.94]], "largest_force_eV_per_A": 0.045}, "notes_on_the_results": {"warnings": ["BiGaO₃'s bare levels, and so the dipole, are those of its partly filled plane, and may be far from a real surface's. So may the line-up, where the crystals hardly bond.", "The crystals have begun to react or mix, and the values include that. These atoms have lost at least half of their shortest bonds to their own crystal, and are bonded to the other: 1 Bi of BiGaO₃ (from O to S)."]}, "run_times": ["structure search with the learned potential PET-MAD and D3 (110 atoms): 345 s on 16 vCPUs (AMD EPYC).", "r²SCAN+rVV10 potentials and edges of a bulk crystal in our DFT code, 2 runs (12 to 20 atoms): 7 to 11 s each on 16 vCPUs (AMD EPYC).", "HSE06 band edges of a bulk crystal in our DFT code (12 atoms): 7 s on 16 vCPUs (AMD EPYC).", "HSE06 band edges of a bulk crystal in our DFT code (20 atoms): 26 s on 60 vCPUs (AMD EPYC).", "r²SCAN+rVV10 relaxation of a slab in our DFT code, 5 runs (30 to 110 atoms): 50 to 1,625 s each on 16 vCPUs (Intel Xeon).", "r²SCAN+rVV10 single point of a slab in our DFT code, 5 runs (30 to 110 atoms): 21 to 240 s each on 16 vCPUs (AMD EPYC, Intel Xeon)."]}